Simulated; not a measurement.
{"series": "The (100) films of Nb3Al (A15) with both faces ending in Al and Nb", "what_changes": "the thickness", "about": "These values are gathered from the members' own records, and the series may have further members that aren't given here. A pair of members is compared in the methods that have both. The methods disagree on it if two put it in opposite orders, each by more than any stated margin, and it's otherwise too close to tell if one is within that margin. Signs are counted likewise. A percentage is null where the mean size is within the margin. Agreement between methods doesn't show that they're right.", "quantities": [{"quantity": "the ballistic conductance per area along [010], in 1/(fΩ m²)", "methods_and_checks": [{"for": ["0.20 nm, of AlNb2", "0.46 nm, of Al2Nb5"], "about": "Plane-wave DFT in VASP, for perfect, free-standing cuts through the crystal, relaxed in r²SCAN in their shortest repeat, and scaled to each other method's lattice. Sizes are nominal. The ballistic conductance counts the open channels at 300 K, and isn't a resistivity. It hasn't been checked against measurements."}, {"for": ["0.72 nm, of Al3Nb8", "0.98 nm, of Al4Nb11", "1.24 nm, of Al5Nb14", "1.50 nm, of Al6Nb17", "1.76 nm, of Al7Nb20"], "about": "Plane-wave DFT in VASP, for perfect, free-standing cuts through the crystal, relaxed in r²SCAN in their shortest repeat, and scaled to each other method's lattice. PBEsol+SOC has spin–orbit coupling. Sizes are nominal. The ballistic conductance counts the open channels at 300 K, and isn't a resistivity. It hasn't been checked against measurements."}], "members": [{"member": "0.20 nm, of AlNb2", "note": "It has moments in r²SCAN, unlike the bulk in these runs. r²SCAN tends to overestimate a metal's moments, so they may be too large or spurious. The methods differ by over half on the largest moment, which is part of their spread. In r²SCAN two starts ended in different states of the spins. ", "r²SCAN": 0.831, "PBEsol": 0.662, "RPBE": 0.761}, {"member": "0.46 nm, of Al2Nb5", "note": "It has moments in r²SCAN, unlike the bulk in these runs. r²SCAN tends to overestimate a metal's moments, so they may be too large or spurious. The methods differ by over half on the largest moment, which is part of their spread.", "r²SCAN": 0.541, "PBEsol": 0.795, "RPBE": 0.724}, {"member": "0.72 nm, of Al3Nb8", "note": "It has moments in r²SCAN, unlike the bulk in these runs. r²SCAN tends to overestimate a metal's moments, so they may be too large or spurious. The methods differ by over half on the largest moment, which is part of their spread.", "r²SCAN": 0.619, "PBEsol": 0.632, "RPBE": 0.639, "PBEsol+SOC": 0.599}, {"member": "0.98 nm, of Al4Nb11", "note": "It has moments in r²SCAN, unlike the bulk in these runs. r²SCAN tends to overestimate a metal's moments, so they may be too large or spurious. The methods differ by over half on the largest moment, which is part of their spread.", "r²SCAN": 0.399, "PBEsol": 0.508, "RPBE": 0.434, "PBEsol+SOC": 0.486}, {"member": "1.24 nm, of Al5Nb14", "note": "It has moments in r²SCAN, unlike the bulk in these runs. r²SCAN tends to overestimate a metal's moments, so they may be too large or spurious. The methods differ by over half on the largest moment, which is part of their spread.", "r²SCAN": 0.49, "PBEsol": 0.551, "RPBE": 0.517, "PBEsol+SOC": 0.491}, {"member": "1.50 nm, of Al6Nb17", "note": "It has moments in r²SCAN, unlike the bulk in these runs. r²SCAN tends to overestimate a metal's moments, so they may be too large or spurious. The methods differ by over half on the largest moment, which is part of their spread.", "r²SCAN": 0.365, "PBEsol": 0.401, "RPBE": 0.374, "PBEsol+SOC": 0.39}, {"member": "1.76 nm, of Al7Nb20", "note": "It has moments in r²SCAN, unlike the bulk in these runs. r²SCAN tends to overestimate a metal's moments, so they may be too large or spurious. The methods differ by over half on the largest moment, which is part of their spread.", "r²SCAN": 0.422, "PBEsol": 0.471, "RPBE": 0.439, "PBEsol+SOC": 0.451}], "agreement": {"margin": 0.03, "all methods": {"on_each_member's_sign": {"agree": 7, "disagree": 0}, "on_each_pair's_order": {"agree": 16, "disagree": 2, "too_close_to_tell": 3}}, "PBEsol against r²SCAN": {"on_each_member's_sign": {"agree": 7, "disagree": 0}, "on_each_pair's_order": {"agree": 17, "disagree": 2, "too_close_to_tell": 2}, "mean_difference": 0.0504, "mean_absolute_difference_as_percent_of_the_mean_size": 18.8, "mean_absolute_difference_in_changes_between_members_as_percent_of_their_mean_size": 75.9}, "RPBE against r²SCAN": {"on_each_member's_sign": {"agree": 7, "disagree": 0}, "on_each_pair's_order": {"agree": 19, "disagree": 1, "too_close_to_tell": 1}, "mean_difference": 0.0316, "mean_absolute_difference_as_percent_of_the_mean_size": 9.8, "mean_absolute_difference_in_changes_between_members_as_percent_of_their_mean_size": 42.0}, "PBEsol+SOC against r²SCAN": {"on_each_member's_sign": {"agree": 5, "disagree": 0}, "on_each_pair's_order": {"agree": 8, "disagree": 0, "too_close_to_tell": 2}, "mean_difference": 0.0244, "mean_absolute_difference_as_percent_of_the_mean_size": 7.1, "mean_absolute_difference_in_changes_between_members_as_percent_of_their_mean_size": 40.4}}}, {"quantity": "the ballistic conductance per area along [001], in 1/(fΩ m²)", "methods_and_checks": [{"for": ["0.20 nm, of AlNb2", "0.46 nm, of Al2Nb5"], "about": "Plane-wave DFT in VASP, for perfect, free-standing cuts through the crystal, relaxed in r²SCAN in their shortest repeat, and scaled to each other method's lattice. Sizes are nominal. The ballistic conductance counts the open channels at 300 K, and isn't a resistivity. It hasn't been checked against measurements."}, {"for": ["0.72 nm, of Al3Nb8", "0.98 nm, of Al4Nb11", "1.24 nm, of Al5Nb14", "1.50 nm, of Al6Nb17", "1.76 nm, of Al7Nb20"], "about": "Plane-wave DFT in VASP, for perfect, free-standing cuts through the crystal, relaxed in r²SCAN in their shortest repeat, and scaled to each other method's lattice. PBEsol+SOC has spin–orbit coupling. Sizes are nominal. The ballistic conductance counts the open channels at 300 K, and isn't a resistivity. It hasn't been checked against measurements."}], "members": [{"member": "0.20 nm, of AlNb2", "note": "It has moments in r²SCAN, unlike the bulk in these runs. r²SCAN tends to overestimate a metal's moments, so they may be too large or spurious. The methods differ by over half on the largest moment, which is part of their spread. In r²SCAN two starts ended in different states of the spins. ", "r²SCAN": 1.06, "PBEsol": 1.26, "RPBE": 1.16}, {"member": "0.46 nm, of Al2Nb5", "note": "It has moments in r²SCAN, unlike the bulk in these runs. r²SCAN tends to overestimate a metal's moments, so they may be too large or spurious. The methods differ by over half on the largest moment, which is part of their spread.", "r²SCAN": 0.541, "PBEsol": 0.795, "RPBE": 0.724}, {"member": "0.72 nm, of Al3Nb8", "note": "It has moments in r²SCAN, unlike the bulk in these runs. r²SCAN tends to overestimate a metal's moments, so they may be too large or spurious. The methods differ by over half on the largest moment, which is part of their spread.", "r²SCAN": 0.492, "PBEsol": 0.568, "RPBE": 0.583, "PBEsol+SOC": 0.555}, {"member": "0.98 nm, of Al4Nb11", "note": "It has moments in r²SCAN, unlike the bulk in these runs. r²SCAN tends to overestimate a metal's moments, so they may be too large or spurious. The methods differ by over half on the largest moment, which is part of their spread.", "r²SCAN": 0.399, "PBEsol": 0.508, "RPBE": 0.434, "PBEsol+SOC": 0.486}, {"member": "1.24 nm, of Al5Nb14", "note": "It has moments in r²SCAN, unlike the bulk in these runs. r²SCAN tends to overestimate a metal's moments, so they may be too large or spurious. The methods differ by over half on the largest moment, which is part of their spread.", "r²SCAN": 0.499, "PBEsol": 0.537, "RPBE": 0.498, "PBEsol+SOC": 0.468}, {"member": "1.50 nm, of Al6Nb17", "note": "It has moments in r²SCAN, unlike the bulk in these runs. r²SCAN tends to overestimate a metal's moments, so they may be too large or spurious. The methods differ by over half on the largest moment, which is part of their spread.", "r²SCAN": 0.366, "PBEsol": 0.404, "RPBE": 0.375, "PBEsol+SOC": 0.392}, {"member": "1.76 nm, of Al7Nb20", "note": "It has moments in r²SCAN, unlike the bulk in these runs. r²SCAN tends to overestimate a metal's moments, so they may be too large or spurious. The methods differ by over half on the largest moment, which is part of their spread.", "r²SCAN": 0.395, "PBEsol": 0.433, "RPBE": 0.418, "PBEsol+SOC": 0.409}], "agreement": {"margin": 0.03, "all methods": {"on_each_member's_sign": {"agree": 7, "disagree": 0}, "on_each_pair's_order": {"agree": 17, "disagree": 0, "too_close_to_tell": 4}}, "PBEsol against r²SCAN": {"on_each_member's_sign": {"agree": 7, "disagree": 0}, "on_each_pair's_order": {"agree": 17, "disagree": 0, "too_close_to_tell": 4}, "mean_difference": 0.108, "mean_absolute_difference_as_percent_of_the_mean_size": 20.1, "mean_absolute_difference_in_changes_between_members_as_percent_of_their_mean_size": 42.2}, "RPBE against r²SCAN": {"on_each_member's_sign": {"agree": 7, "disagree": 0}, "on_each_pair's_order": {"agree": 18, "disagree": 0, "too_close_to_tell": 3}, "mean_difference": 0.0629, "mean_absolute_difference_as_percent_of_the_mean_size": 11.8, "mean_absolute_difference_in_changes_between_members_as_percent_of_their_mean_size": 32.4}, "PBEsol+SOC against r²SCAN": {"on_each_member's_sign": {"agree": 5, "disagree": 0}, "on_each_pair's_order": {"agree": 6, "disagree": 0, "too_close_to_tell": 4}, "mean_difference": 0.0318, "mean_absolute_difference_as_percent_of_the_mean_size": 10.3, "mean_absolute_difference_in_changes_between_members_as_percent_of_their_mean_size": 78.5}}}, {"quantity": "the excess energy over the bulk and any surplus element, for the nominal surface, as a mean of both faces, in J/m²", "methods_and_checks": [{"for": ["0.20 nm, of AlNb2", "0.46 nm, of Al2Nb5"], "about": "Plane-wave DFT in VASP, for perfect, free-standing cuts through the crystal, relaxed in r²SCAN in their shortest repeat, and scaled to each other method's lattice. Sizes are nominal. The ballistic conductance counts the open channels at 300 K, and isn't a resistivity. It hasn't been checked against measurements."}, {"for": ["0.72 nm, of Al3Nb8", "0.98 nm, of Al4Nb11", "1.24 nm, of Al5Nb14", "1.50 nm, of Al6Nb17", "1.76 nm, of Al7Nb20"], "about": "Plane-wave DFT in VASP, for perfect, free-standing cuts through the crystal, relaxed in r²SCAN in their shortest repeat, and scaled to each other method's lattice. PBEsol+SOC has spin–orbit coupling. Sizes are nominal. The ballistic conductance counts the open channels at 300 K, and isn't a resistivity. It hasn't been checked against measurements."}], "members": [{"member": "0.20 nm, of AlNb2", "note": "It has moments in r²SCAN, unlike the bulk in these runs. r²SCAN tends to overestimate a metal's moments, so they may be too large or spurious. The methods differ by over half on the largest moment, which is part of their spread. In r²SCAN two starts ended in different states of the spins. ", "r²SCAN": 2.33, "PBEsol": 2.45, "RPBE": 2.05}, {"member": "0.46 nm, of Al2Nb5", "note": "It has moments in r²SCAN, unlike the bulk in these runs. r²SCAN tends to overestimate a metal's moments, so they may be too large or spurious. The methods differ by over half on the largest moment, which is part of their spread.", "r²SCAN": 2.05, "PBEsol": 2.18, "RPBE": 1.82}, {"member": "0.72 nm, of Al3Nb8", "note": "It has moments in r²SCAN, unlike the bulk in these runs. r²SCAN tends to overestimate a metal's moments, so they may be too large or spurious. The methods differ by over half on the largest moment, which is part of their spread.", "r²SCAN": 1.97, "PBEsol": 2.08, "RPBE": 1.73}, {"member": "0.98 nm, of Al4Nb11", "note": "It has moments in r²SCAN, unlike the bulk in these runs. r²SCAN tends to overestimate a metal's moments, so they may be too large or spurious. The methods differ by over half on the largest moment, which is part of their spread.", "r²SCAN": 1.99, "PBEsol": 2.11, "RPBE": 1.75}, {"member": "1.24 nm, of Al5Nb14", "note": "It has moments in r²SCAN, unlike the bulk in these runs. r²SCAN tends to overestimate a metal's moments, so they may be too large or spurious. The methods differ by over half on the largest moment, which is part of their spread.", "r²SCAN": 1.97, "PBEsol": 2.08, "RPBE": 1.73}, {"member": "1.50 nm, of Al6Nb17", "note": "It has moments in r²SCAN, unlike the bulk in these runs. r²SCAN tends to overestimate a metal's moments, so they may be too large or spurious. The methods differ by over half on the largest moment, which is part of their spread.", "r²SCAN": 1.96, "PBEsol": 2.08, "RPBE": 1.72}, {"member": "1.76 nm, of Al7Nb20", "note": "It has moments in r²SCAN, unlike the bulk in these runs. r²SCAN tends to overestimate a metal's moments, so they may be too large or spurious. The methods differ by over half on the largest moment, which is part of their spread.", "r²SCAN": 1.95, "PBEsol": 2.07, "RPBE": 1.7}], "agreement": {"margin": 0.03, "all methods": {"on_each_member's_sign": {"agree": 7, "disagree": 0}, "on_each_pair's_order": {"agree": 12, "disagree": 0, "too_close_to_tell": 9}}, "PBEsol against r²SCAN": {"on_each_member's_sign": {"agree": 7, "disagree": 0}, "on_each_pair's_order": {"agree": 12, "disagree": 0, "too_close_to_tell": 9}, "mean_difference": 0.119, "mean_absolute_difference_as_percent_of_the_mean_size": 5.8, "mean_absolute_difference_in_changes_between_members_as_percent_of_their_mean_size": 6.0}, "RPBE against r²SCAN": {"on_each_member's_sign": {"agree": 7, "disagree": 0}, "on_each_pair's_order": {"agree": 12, "disagree": 0, "too_close_to_tell": 9}, "mean_difference": -0.246, "mean_absolute_difference_as_percent_of_the_mean_size": 12.1, "mean_absolute_difference_in_changes_between_members_as_percent_of_their_mean_size": 12.7}}}]}